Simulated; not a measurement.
{"formula": "Ta2Cr4Si5", "space_group": "Ibam", "property": "plasma frequency and Fermi velocity", "method": {"name": "r²SCAN", "program": "The DFT code and BoltzTraP2 26.3.1", "known_error": "In our tests on 28 metals, its plasma frequencies missed the measured ones by 13% in the median and were mostly too high, most of all in the magnets Fe and FeSn, at 1.7 and 2.6 times the measured."}, "notes": ["BoltzTraP2 interpolated the bands from 1046 irreducible k-points. The sums over the Fermi surface are at 300 K, without spin–orbit coupling. The plasma frequency is Drude's, unscreened. All electrons are taken to have one mean free path λ, which isn't calculated. Correlations that make electrons heavier are left out.", "These are the figures of the magnetic order that is given, and can change much with that order.", "The remaining notes are on the crystal's structure and ground state.", "r²SCAN can give a metal moments that are too large, or that the real one lacks, and can choose the wrong order."], "caution": "The crystal's structure or ground state is in some doubt; see the notes after the results.", "structure": {"cell": {"a": 7.481, "b": 15.765, "c": 4.84}, "sites": [["Ta", "8j", 0.1199, 0.1423, 0], ["Cr", "8g", 0, 0.3078, 0.25], ["Cr", "8j", 0.2455, 0.4389, 0], ["Si", "4a", 0, 0, 0.25], ["Si", "8j", 0.0776, 0.5644, 0], ["Si", "8j", 0.2073, 0.7876, 0]], "relaxed_in": "r²SCAN", "starting_structure": "a guess, made by putting other elements into another crystal's structure, and relaxing or resizing it with learned potentials"}, "values": {"plasma_frequency_eV": 1.67, "rms_fermi_velocity_1e5_m_per_s": 1.64, "resistivity_times_mean_free_path_1e-16_ohm_m2": 31.2, "lowest_plasma_frequency_eV": 1.22, "highest_plasma_frequency_eV": 2.13, "resistivity_times_mean_free_path_along_best_axis_1e-16_ohm_m2": 20.5, "resistivity_times_mean_free_path_along_worst_axis_1e-16_ohm_m2": 51.6}, "ground_state": {"method": "r²SCAN", "program": "dft", "energy_above_hull_meV_per_atom": 0, "magnetic_order": "antiferromagnetic"}, "notes_on_the_results": {"notes": ["The plasma frequency is 2.13 eV along c, 1.52 along a and 1.22 along b, with a root mean square of 1.67. On their own k-mesh, these sums have 0.51 states per eV and atom at the Fermi level.", "The resistivity times λ is 20.5 × 10⁻¹⁶ Ω m² along c, 35.6 along a and 51.6 along b, with a harmonic mean of 31.2.", "The remaining notes are on the crystal's structure and ground state.", "In its magnetic order, a distortion strains the crystal by up to 0.2% and shifts atoms by up to 0.04 Å, which is averaged out in the structure that is given."]}, "run_times": {"this_property": ["r²SCAN single point with band energies, 7 runs (22 atoms, 360 k-points, spin-polarised): from 3.5 min (bands at 141 k-points) to 8.1 min (bands at 421 k-points) on 16 vCPUs, summing to 32 min.", "BoltzTraP2, band interpolation and Boltzmann transport, 3 runs (22 atoms, 22 bands): from 5 s (141 irreducible k-points) to 8 s (1,046 irreducible k-points) on 4 vCPUs (AMD EPYC), summing to 18 s.", "Together these used 8.6 vCPU-hours."]}}